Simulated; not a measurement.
{"subject": "a clean grain boundary", "material": "C (diamond)", "boundary": "Σ7 (111) twist boundary", "method": "Plane-wave PAW DFT in our DFT code, at 0 K, without vibrations or spin–orbit coupling. The cell is a periodic bicrystal of 168 atoms, with two equivalent boundaries about 12 Å apart. r²SCAN relaxed its atoms (to 0.01 eV/Å, from a shaken start in place of the program's test for saddles) and its third vector, with the other two held at r²SCAN's bulk lattice. The boundary's energy is the bicrystal's excess over the perfect crystal, on the same k-points in the plane. The work of separation is the energy to part one boundary into two faces in the same repeat, so it has no plastic work and no larger reconstruction. The faces are as the cut leaves them, and may keep part of the boundary. r²SCAN relaxed the faces on a coarser mesh, and their energy is on the bicrystal's. The values in HSE06 and PBEsol are single points on r²SCAN's structures, scaled evenly to each method's own bulk volume. The bicrystal's mesh has 12 k-points (9 in HSE06), a Gaussian smearing of 0.01 eV is extrapolated to none, and the smooth cutoff's middle is 450 eV in r²SCAN, 390 eV in HSE06 and 450 eV in PBEsol. The search for lower electronic states was on for these energies.", "search": "Potentials only proposed the structures. 5,887 trials, many with annealing, varied the grains' slide and the boundary's number of atoms, in one coincidence cell alone. Most ran on Tersoff's and Kumagai's potentials for silicon, scaled to this lattice, and the learned potential PET-MAD ranked the best. The first two searches, which were independent, ended on the same energy. r²SCAN relaxed 3 candidates, and this is the lowest that ended soundly, or the simplest within 0.003 J/m² plus 0.7% of it. The cut is the weakest that the potential found among 144 flat and wavy ones, with the two weakest compared in r²SCAN.", "lab_check": "Our energies of semiconductors' boundaries have no lab check, as we found no usable measurement in Si or Ge.", "our_tests": "These are of samples from all our crystals. Of 62 boundaries searched again, about three times as long and from other seeds, 4 fell by 3 to 5% in energy and no other by over 1%. In 30, grains 1.7 times as thick changed the energy by 1.3% on average (at most 6.5%), and the excess volume by 0.03 Å (10% of its mean). Relaxing 13 again, with no symmetry and the program's own tolerances and test for saddles, left 12 within 0.5%, while one grain of the other transformed. On six, VASP's r²SCAN was within 3% of our DFT code's in the work of separation, and in the energy within 4%, or 0.003 J/m² for a twin of 0.02.", "doubts": ["Its work of separation is an upper bound, as a larger repeat or a further search may find a weaker cut.", "Some of these results are doubtful; see the notes after them."], "geometry": {"disorientation_deg": 38.2, "lower_grain's_directions": {"x": "[3-2-1]", "y": "[14-5]"}, "r²SCAN_lattice_constants_A": [3.56, 3.56, 3.56], "in_series": ["twist on (111), at 38.2° (the twist angle)"]}, "boundary_energy_J_m2": {"r²SCAN": 3.32, "HSE06": 3.352, "PBEsol": 3.168}, "r²SCAN_plain_faces": {"about": "r²SCAN relaxed the perfect crystal's slab, 14 Å thick or more and in its smallest repeat, at the flat cut on this plane that the potential found weakest. Where the grains' planes differ, it's the mean of their two slabs. The work to those faces is the work of that cleaving less the boundary's energy.", "work_of_cleaving_the_perfect_crystal_J_m2": 9.87, "work_of_separation_to_those_faces_J_m2": 6.55}, "r²SCAN_form": {"about": "A bond joins atoms within 1.93 Å. An atom is disturbed if its nearest shells, of twelve or more atoms, lie, as a root mean square, over a tenth of the shortest bond from their places in either grain. A hole's radius is the distance from its middle to the nearest nucleus. Counts are for one boundary.", "excess_volume_A3_per_A2": 0.14, "repeat_in_coincidence_cells": 1, "repeat's_area_A2": 38.4, "the_boundary's_plane_is": "no mirror or glide plane", "disturbed_atoms_per_nm2": 109.3, "net_bonds_missing_per_nm2": 0.0, "bonds_cut_in_separation_per_nm2": 18.2, "shortest_distances_A": {"bicrystal": {"C–C": 1.44}, "bulk": {"C–C": 1.54}}, "roomiest_hole's_radius_A": {"bicrystal": 1.69, "bulk": 1.54}}, "r²SCAN_sites": {"about": "The 12 most disturbed of the boundary's unlike sites, and then the bulk's.", "columns": ["element", "height_over_the_boundary_A", "in_each_repeat", "bonds", "shortest_bond_A", "mean_bond_A", "voronoi_volume_A3", "bader_charge_e"], "rows": [["C", 0.51, 2, 4, 1.47, 1.53, 5.8, -0.03], ["C", 0.41, 2, 4, 1.53, 1.55, 5.9, 0.0], ["C", 0.44, 2, 4, 1.44, 1.53, 5.7, 0.0], ["C", 0.23, 2, 4, 1.53, 1.56, 6.2, -0.03], ["C", 0.28, 2, 4, 1.47, 1.55, 5.9, -0.01], ["C", 0.23, 2, 4, 1.44, 1.53, 5.7, -0.02], ["C", 1.92, 2, 4, 1.53, 1.54, 5.7, -0.01], ["C", 1.92, 2, 4, 1.5, 1.53, 5.7, -0.01], ["C", 1.85, 2, 4, 1.52, 1.55, 5.7, 0.0], ["C", 1.8, 2, 4, 1.53, 1.56, 6.0, 0.0], ["C", 1.91, 2, 4, 1.51, 1.54, 5.7, -0.01], ["C", 1.81, 2, 4, 1.52, 1.56, 5.8, 0.0], ["C", "bulk", null, 4, 1.54, 1.54, 5.6, 0.0]]}, "band_edges_eV": {"about": "The bicrystal's levels are of its sampled k-points alone, which can miss their extremes by tenths of an eV, and a level within about 0.05 eV of an edge can't be told from it. The grains' edges are the perfect crystal's, aligned by the potentials at the atoms in their middles, and where the grains differ, the edge nearer to midgap is taken, and their offset alone narrows the cell's gap. A level beyond its edge, or a gap wider than the crystal's, comes from that sampling or the thin grains, and means only that no level was found in the gap there.", "r²SCAN": {"gap": 4.68, "the_perfect_crystal's_gap": 4.36, "highest_filled_level_over_the_valence_edge": -0.08, "lowest_empty_level_over_the_conduction_edge": 0.24}, "HSE06": {"gap": 5.68, "the_perfect_crystal's_gap": 5.36, "highest_filled_level_over_the_valence_edge": -0.09, "lowest_empty_level_over_the_conduction_edge": 0.24}, "PBEsol": {"gap": 4.34, "the_perfect_crystal's_gap": 4.04, "highest_filled_level_over_the_valence_edge": -0.08, "lowest_empty_level_over_the_conduction_edge": 0.23}}, "r²SCAN_other_forms": [{"repeat_in_coincidence_cells": 1, "boundary_energy_J_m2": 3.582, "excess_volume_A3_per_A2": 0.14}, {"repeat_in_coincidence_cells": 1, "boundary_energy_J_m2": 3.653, "excess_volume_A3_per_A2": 0.15}], "r²SCAN_structure": {"about": "The relaxed bicrystal, in Cartesian Å. One boundary lies at z = 12.40, and the other at about 0.", "cell": [[6.66, 0.0, 0.0], [3.33, 5.768, 0.0], [-1.902, 0.293, 24.937]], "atoms": ["C 5.49 3.54 0.16", "C 7.34 5.38 0.16", "C 2.87 4.20 0.19", "C 5.48 1.08 0.21", "C 7.58 2.28 0.34", "C 2.93 1.74 0.37", "C 1.61 0.86 0.44", "C 5.29 3.57 1.73", "C 2.88 4.35 1.74", "C 7.18 5.25 1.74", "C 5.65 1.09 1.78", "C 7.58 2.69 1.84", "C 1.45 0.35 1.84", "C 3.28 1.92 1.85", "C 5.74 4.96 2.25", "C 3.32 5.77 2.25", "C 8.09 4.10 2.26", "C 3.83 3.29 2.27", "C 6.17 2.46 2.32", "C 4.27 0.82 2.33", "C 1.89 1.67 2.46", "C 3.32 5.76 3.83", "C 5.72 4.95 3.83", "C 8.09 4.12 3.83", "C 3.82 3.30 3.84", "C 6.17 2.47 3.86", "C 4.28 0.82 3.86", "C 1.90 1.66 3.92", "C 4.29 4.67 4.34", "C 6.66 3.84 4.35", "C 8.56 5.49 4.35", "C 4.75 2.20 4.37", "C 2.39 3.03 4.38", "C 0.46 1.37 4.38", "C 2.85 0.55 4.38", "C 4.29 4.67 5.89", "C 6.66 3.84 5.90", "C 8.57 5.49 5.90", "C 0.46 1.37 5.91", "C 4.75 2.20 5.91", "C 2.85 0.55 5.91", "C 2.38 3.03 5.91", "C 7.14 5.22 6.41", "C 7.61 2.74 6.41", "C 5.24 3.57 6.41", "C 2.87 4.40 6.41", "C 1.43 0.28 6.43", "C 3.33 1.92 6.43", "C 5.70 1.10 6.43", "C 7.14 5.22 7.94", "C 2.87 4.40 7.95", "C 0.94 2.74 7.95", "C 5.24 3.57 7.96", "C 1.43 0.28 7.97", "C 3.33 1.92 7.98", "C 5.70 1.10 7.99", "C 8.09 4.11 8.40", "C 5.71 4.94 8.47", "C 3.82 3.30 8.47", "C 6.17 2.47 8.49", "C 1.90 1.65 8.50", "C 4.27 0.82 8.50", "C 3.34 5.77 8.50", "C 8.10 4.10 9.87", "C 5.72 4.94 10.00", "C 3.82 3.31 10.01", "C 6.16 2.48 10.06", "C 1.90 1.66 10.07", "C 3.34 5.77 10.07", "C 4.26 0.80 10.07", "C 6.72 3.84 10.48", "C 8.54 5.42 10.48", "C 2.41 3.08 10.49", "C 4.34 4.67 10.55", "C 2.81 0.52 10.58", "C 0.45 1.42 10.59", "C 4.70 2.19 10.59", "C 8.38 4.91 11.88", "C 7.06 4.03 11.96", "C 2.41 3.49 11.99", "C 4.51 4.68 12.11", "C 0.46 1.57 12.14", "C 2.65 0.39 12.16", "C 4.50 2.22 12.17", "C 1.17 2.87 12.63", "C 5.98 4.70 12.63", "C 3.79 3.52 12.66", "C 1.18 0.41 12.68", "C 5.74 1.60 12.81", "C 3.73 1.06 12.84", "C 5.05 0.18 12.91", "C 1.37 2.90 14.20", "C 3.78 3.67 14.21", "C 6.14 4.57 14.21", "C 1.01 0.42 14.24", "C 5.74 2.01 14.31", "C 8.54 5.44 14.31", "C 3.38 1.25 14.32", "C 7.59 4.29 14.72", "C 3.34 5.09 14.72", "C 5.23 3.43 14.72", "C 2.83 2.61 14.74", "C 0.49 1.78 14.79", "C 5.72 5.92 14.80", "C 4.77 0.99 14.92", "C 3.34 5.09 16.30", "C 7.60 4.27 16.30", "C 5.23 3.44 16.30", "C 2.84 2.62 16.30", "C 0.49 1.79 16.32", "C 5.71 5.91 16.33", "C 4.76 0.98 16.39", "C 2.37 3.99 16.81", "C 6.66 3.17 16.82", "C 4.76 4.81 16.82", "C 1.91 1.52 16.84", "C 4.28 2.35 16.84", "C -0.47 0.69 16.85", "C 7.13 5.64 16.85", "C 2.38 3.99 18.37", "C 4.76 4.81 18.37", "C 6.66 3.17 18.37", "C 1.91 1.52 18.37", "C 4.28 2.35 18.38", "C -0.47 0.69 18.38", "C 7.13 5.64 18.38", "C 0.96 0.43 18.88", "C 1.90 5.37 18.88", "C 3.81 3.71 18.89", "C 6.18 4.54 18.89", "C 1.43 2.89 18.89", "C 3.33 1.25 18.89", "C 5.71 2.07 18.90", "C 0.96 0.42 20.41", "C 1.89 5.37 20.42", "C 3.81 3.71 20.42", "C 6.18 4.54 20.43", "C 3.33 1.25 20.44", "C 1.43 2.89 20.44", "C 5.71 2.07 20.45", "C 3.33 5.08 20.87", "C 5.70 5.91 20.94", "C 0.94 4.27 20.94", "C 5.25 3.44 20.96", "C 2.86 2.62 20.97", "C 4.75 0.98 20.97", "C 0.49 1.79 20.97", "C 3.32 5.07 22.34", "C 5.69 5.91 22.47", "C 0.94 4.28 22.48", "C 5.26 3.45 22.53", "C 2.86 2.64 22.54", "C 0.50 1.78 22.54", "C 4.75 0.97 22.54", "C 4.70 4.82 22.95", "C -0.45 0.63 22.95", "C 2.35 4.05 22.96", "C 7.08 5.64 23.02", "C 1.95 1.49 23.05", "C 4.31 2.39 23.06", "C 0.06 3.17 23.06", "C 3.04 5.88 24.35", "C 4.35 5.00 24.43", "C 2.34 4.46 24.46", "C 6.91 5.66 24.58", "C 4.30 2.54 24.61", "C 2.11 1.36 24.63", "C 0.26 3.19 24.64"]}, "notes_on_the_results": {"doubts": ["In its relaxed cleaved cell, one layer has come away from a face as a graphene sheet, and the work of separation includes that change.", "On average its cut runs about 3 Å to one side of the boundary's plane, so one face may keep most or all of the boundary.", "In r²SCAN, HSE06 and PBEsol the cleaved cell is spin-polarised."]}, "run_times": ["search for the boundary's low forms, on Tersoff's potential for silicon (in LAMMPS) and the learned potential PET-MAD, 2 runs: 1,523 to 2,067 s each on 16 vCPUs (AMD EPYC).", "search for the boundary's low forms, on Kumagai's potential for silicon (in LAMMPS) and the learned potential PET-MAD, 2 runs: 1,543 to 2,029 s each on 16 vCPUs (AMD EPYC, Intel Xeon).", "r²SCAN relaxation of the bulk, in our DFT code (2 atoms): 4 s on 16 vCPUs (AMD EPYC).", "r²SCAN relaxation of one form of the boundary, with single points of it and of the perfect crystal, in our DFT code, 3 runs (154 to 168 atoms): 89 to 112 s each on 16 vCPUs (Intel Xeon).", "r²SCAN single points of the bicrystal and the perfect crystal, in our DFT code (168 atoms): 77 s on 32 vCPUs (AMD EPYC).", "search for the weakest cut, on the learned potential PET-MAD (168 atoms): 170 s on 16 vCPUs (Intel Xeon).", "r²SCAN relaxation and single point of the cleaved cell, in our DFT code, 2 runs (168 atoms): 1,697 to 1,711 s each on 32 vCPUs (AMD EPYC, Intel Xeon).", "HSE06 relaxation of the bulk, in our DFT code (2 atoms): 16 s on 16 vCPUs (AMD EPYC).", "HSE06 single points of the bicrystal and the perfect crystal, in our DFT code (168 atoms): 47 s on one H100.", "HSE06 single point of the cleaved cell, in our DFT code (168 atoms): 56 s on one H100.", "PBEsol relaxation of the bulk, in our DFT code (2 atoms): 5 s on 16 vCPUs (AMD EPYC).", "PBEsol single points of the bicrystal and the perfect crystal, in our DFT code (168 atoms): 9 s on one H100.", "PBEsol single point of the cleaved cell, in our DFT code (168 atoms): 32 s on one H100.", "r²SCAN single points of the bicrystal and the perfect crystal, in our DFT code, 2 runs (154 atoms): 9 to 28 s each on one H100.", "search for the perfect crystal's weakest flat cut, on the learned potential PET-MAD (14 atoms): 29 s on 8 vCPUs (AMD EPYC).", "r²SCAN relaxation and single point of the cleaved cell, in our DFT code (14 atoms): 138 s on 8 vCPUs (Intel Xeon)."]}